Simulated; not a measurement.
{"formula": "GdY3O6", "space_group": "C2", "property": "orbital make-up of the electronic states", "method": {"name": "r²SCAN, with Löwdin's projections of the states", "program": "our DFT code", "known_error": "In our tests on 61 crystals, our DFT code and VASP agreed within 0.05 eV on a centre and 1 point on a share nine times in ten, but another choice of orbitals often changes a share by 10 to 60% of itself, and typically moves a centre by 0.1 eV, or by 0.3 for an early metal's d and 0.7 for a metal's p."}, "notes": ["Our DFT code projects the states on free atoms' orbitals, made orthogonal by Löwdin's method, and our own script averages over energy, so counts and shares are approximate.", "A shell's centre is the mean energy of the middle 80% of its filled states, over all its element's atoms, and its marks are the means around their 10% and 90% points. Its count includes its share of the bonds, so a formally empty shell has one too.", "What a shell has below the lowest energy that is counted, as in the 2s bands of N, O and F, is left out, so its count can be short.", "r²SCAN puts Gd's filled 4f states about 3 eV too high, and its empty ones too low.", "Energies are from the valence-band top, and states are counted down to −12 eV. A shell may have gaps between its marks, so its centre is a mean and needn't be a level. Weight in a distant band can pull a mark far out, and the centre too.", "The shares of the highest filled and the lowest empty state are means over any states that are degenerate with them. Those within 0.3 eV can differ, since a flatter band nearby can outweigh that state.", "The d shells of Gd and Y are wide enough to take in part of the neighbours' states, so their weight in the filled states can be too high.", "These states are calculated without spin–orbit coupling, which would split Gd 4f.", "The remaining notes are on the crystal's structure and ground state.", "The gap in r²SCAN is typically 20 to 30% too narrow, by our tests.", "r²SCAN can choose the wrong magnetic order, or give one to a crystal that really has none."], "caution": "Some of these results are doubtful; see the notes after them.", "values": {"filled_shells": {"Gd 5d": {"electrons_per_atom": 1.2, "centre_eV": -2.02, "lower_mark_eV": -2.8, "upper_mark_eV": -0.9}, "Gd 4f": {"electrons_per_atom": 7.1, "centre_eV": -1.75, "lower_mark_eV": -2.2, "upper_mark_eV": -0.9}, "Y 4d": {"electrons_per_atom": 1.2, "centre_eV": -2.01, "lower_mark_eV": -2.8, "upper_mark_eV": -0.9}, "O 2p": {"electrons_per_atom": 4.9, "centre_eV": -1.47, "lower_mark_eV": -2.6, "upper_mark_eV": -0.4}}, "shares_within_0.3_eV_of_the_valence_band_top_percent": {"O 2p": 86, "Gd 4f": 9, "Y 4d": 2, "Gd 5d": 1, "the rest": 3}, "shares_within_0.3_eV_of_the_conduction_band_bottom_percent": {"Y 4d": 19, "Gd 4f": 12, "O 2p": 8, "Gd 5d": 5, "the rest": 56}, "shares_of_the_highest_filled_state_percent": {"O 2p": 87, "Gd 4f": 10, "Y 4d": 1, "the rest": 2}, "shares_of_the_lowest_empty_state_percent": {"Y 4d": 16, "Gd 4f": 7, "O 2p": 6, "Gd 5d": 4, "the rest": 66}}, "structure": {"cell": {"a": 15.073, "b": 10.658, "c": 10.653, "beta": 134.97}, "sites": [["Gd", "2a", 0, 0, 0], ["Gd", "2a", 0, 0.4985, 0], ["Gd", "4c", 0.0322, 0.7174, 0.7814], ["Y", "2b", 0, 0.4344, 0.5], ["Y", "2b", 0, 0.9358, 0.5], ["Y", "4c", 0.0329, 0.2174, 0.2837], ["Y", "4c", 0.2478, 0.2166, 0.7483], ["Y", "4c", 0.2498, 0.218, 0.2498], ["Y", "4c", 0.2496, 0.4673, 0.9665], ["Y", "4c", 0.2496, 0.9673, 0.5318], ["O", "4c", 0.1084, 0.0876, 0.5098], ["O", "4c", 0.1103, 0.3457, 0.2104], ["O", "4c", 0.1109, 0.5866, 0.707], ["O", "4c", 0.1127, 0.8467, 0.0149], ["O", "4c", 0.1189, 0.3163, 0.7594], ["O", "4c", 0.1211, 0.1202, 0.9787], ["O", "4c", 0.121, 0.8177, 0.4821], ["O", "4c", 0.1232, 0.6188, 0.264], ["O", "4c", 0.1518, 0.3579, 0.5221], ["O", "4c", 0.1528, 0.0782, 0.2837], ["O", "4c", 0.1523, 0.8598, 0.7815], ["O", "4c", 0.1534, 0.5764, 0.0231]], "relaxed_in": "r²SCAN", "starting_structure": "a guess, made by putting other elements into another crystal's structure, and relaxing or resizing it with learned potentials"}, "ground_state": {"method": "r²SCAN", "program": "our DFT code", "energy_above_hull_meV_per_atom": 1, "magnetic_order": "ferrimagnetic", "kind_of_order_is_decided_in_this_method": false}, "notes_on_the_results": {"notes": ["The rest of the states lies in shells that aren't named, such as most elements' outer s, or in no orbital, as between the atoms. At the conduction-band bottom it is so large that the named shells are a poor description. Most metals' empty p shells aren't projected on, so their neighbours' counts and shares take in part of that weight.", "The remaining notes are on the crystal's structure and ground state.", "The magnetic order is undecided, since the lowest states are too close to rank with confidence. Its opposed Gd moments are equal, as in an antiferromagnet, and it counts as ferrimagnetic only because no symmetry relates their sites."]}, "run_times": {"this_property": ["Our DFT code, r²SCAN single point with density of states (40 atoms, 4×4×4 k-mesh, 8×8×8 k-mesh for the density of states, spin-polarised): 13 min on 16 vCPUs (AMD EPYC)."]}}